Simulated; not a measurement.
{"property": "wetting of a surface by a metal: the energies of its first pseudomorphic layers", "metal": "V", "substrate": "Re(0001)", "series": ["Whole layers on Re(0001), by the metal", "Whole layers of V, by the substrate"], "slab": "The slab was cut from the bulk crystal, and its lowest 2 atoms are held. Its cell has 8 atoms.", "method": "Plane-wave PAW DFT, with a dipole correction, a 17×17 k-mesh and 0.15 eV of Gaussian smearing, from which the energies are extrapolated to none. r²SCAN+rVV10 (cutoff 450 eV) chose the structures. PBEsol (420 eV), rev-vdW-DF2 (420 eV) and RPBE (420 eV) relaxed those again wherever they give a value, with no wider search. Each of these has its own lattice constant, with r²SCAN+rVV10's c/a. In the DFT code each final energy had a search for lower electronic states with collinear spins, which doesn't try every magnetic order. There is no spin–orbit, zero-point or thermal term, and no vibrations were calculated. The free atom is in each method's lowest state, which needn't be the real atom's.", "search": "Each layer has one atom in the face's smallest cell. It was relaxed from each deep hollow of the best stack so far. Each method then relaxed the best again from a shifted start with no symmetry, while the other places may be saddles. The buried layer began as the first, with its atom and the substrate's top one swapped. The face's smallest cell allows nothing with a longer period, such as a slightly denser or looser layer, a dislocation, a ripple, or an alloy or antiferromagnetic order within a layer, any of which could lie lower. The clean face is unreconstructed too, which favours wetting where the real one reconstructs.", "definitions": "A layer's energy is the best stack's with it less the best without it, for each atom, over the unstrained bulk metal. If the first is negative, a whole layer is lower than large islands on this bare surface, so the metal wets it in equilibrium. If it's positive, this pseudomorphic layer alone doesn't wet.", "known_errors": "This method missed our own mark against measurements. In r²SCAN+rVV10 the first layer's sign gave the observed growth in 29 of 35 pairs, and wrongly said 'wets' in 1 and 'does not wet' in 5, while guessing that metals alone are wetted gets 29. Most of the latter misses are cobalt's. Real growth needn't be in equilibrium, and no nitride or carbide was among those pairs. On twelve of their own faces, metals' layers, which should be zero, were within 0.04 eV of it (about 1% of their cohesive energies). The smallest cell can hold a layer that isn't stable. Growing a stack layer by layer can miss a lower one. ", "doubts": ["Some of these results are doubtful; see the notes after them."], "layers'_energies_over_the_bulk_metal_eV": {"layer 1": {"r²SCAN+rVV10": 0.03, "PBEsol": 0.07, "rev-vdW-DF2": 0.06, "RPBE": 0.06}, "layer 2": {"r²SCAN+rVV10": -0.11, "PBEsol": -0.07, "rev-vdW-DF2": -0.07, "RPBE": -0.05}, "layer 3": {"r²SCAN+rVV10": 0.07, "PBEsol": 0.11, "rev-vdW-DF2": 0.1, "RPBE": 0.09}}, "agreement_on_the_sign": {"layer 1": "too close to tell, as a value is within 0.04 eV of zero", "layer 2": "all 4 methods agree", "layer 3": "all 4 methods agree"}, "first_layer's_change_of_the_surface_energy_J_per_m2": {"r²SCAN+rVV10": 0.06, "PBEsol": 0.18, "rev-vdW-DF2": 0.15, "RPBE": 0.15}, "first_layer's_binding_against_free_atoms_eV": {"r²SCAN+rVV10": 4.89, "PBEsol": 5.9, "rev-vdW-DF2": 5.5, "RPBE": 4.77}, "first_layer_buried_under_the_substrate's_top_layer_over_lying_on_it_eV": {"r²SCAN+rVV10": -0.17, "PBEsol": -0.11, "rev-vdW-DF2": -0.12, "RPBE": -0.13}, "free_atom's_unpaired_electrons": {"r²SCAN+rVV10": 5.0, "PBEsol": 5.0, "rev-vdW-DF2": 5.0, "RPBE": 5.0}, "bulk_metal_cohesive_energy_eV": {"r²SCAN+rVV10": 4.91, "PBEsol": 5.97, "rev-vdW-DF2": 5.56, "RPBE": 4.83}, "in_r²SCAN+rVV10": {"surface_cell_ang": [[2.752, 0.0], [1.376, 2.383]], "bulk_metal": "bcc, with a = 2.975 Å", "principal_strains_of_the_layers_percent": {"against its own bcc (110)": [13.3, -7.5], "against fcc (111) at the same volume per atom": [3.8, 3.8]}, "clean_slab": {"work_function_eV": 5.07}, "with 1 layer": {"neighbours_beneath_from_the_first_layer_up": ["2 Re at 2.43 Å"], "top_layer's_other_places_over_this_one_eV": {"3 Re at 2.64 Å": 0.09}, "bader_charges_from_the_first_layer_up_e": [0.39], "Hirshfeld_moments_from_the_first_layer_up_muB": [0.31], "top_layer's_d_band_centre_within_-10_to_8_eV_of_the_Fermi_level_eV": 0.5, "work_function_eV": 4.59, "atoms_ang": ["Re 0.000 0.000 2.000", "Re 2.752 1.589 4.226", "Re 0.000 0.000 6.475", "Re 2.748 1.591 8.692", "Re -0.004 0.002 10.922", "Re 2.748 1.591 13.165", "Re 0.001 -0.001 15.357", "Re 2.761 1.583 17.610", "V 3.452 2.773 19.617"]}, "with 2 layers": {"neighbours_beneath_from_the_first_layer_up": ["2 Re at 2.56 Å", "2 V at 2.39 Å, and straight above Re at a depth of 4.11 Å"], "bader_charges_from_the_first_layer_up_e": [0.45, -0.08], "Hirshfeld_moments_from_the_first_layer_up_muB": [0.17, -1.31], "top_layer's_d_band_centre_within_-10_to_8_eV_of_the_Fermi_level_eV": 0.68, "work_function_eV": 4.24, "atoms_ang": ["Re 0.000 0.000 2.000", "Re 2.752 1.589 4.226", "Re -0.001 0.001 6.482", "Re 2.748 1.590 8.682", "Re -0.008 0.004 10.934", "Re 2.746 1.591 13.146", "Re -0.009 0.004 15.383", "Re 2.778 1.572 17.583", "V 3.427 2.786 19.737", "V 4.109 3.980 21.693"]}, "with 3 layers": {"neighbours_beneath_from_the_first_layer_up": ["2 Re at 2.53 Å", "2 V at 2.47 Å, and straight above Re at a depth of 4.18 Å", "2 V at 2.39 Å, and straight above V at a depth of 4.01 Å"], "bader_charges_from_the_first_layer_up_e": [0.37, 0.09, -0.09], "Hirshfeld_moments_from_the_first_layer_up_muB": [-0.08, 0.2, -1.54], "top_layer's_d_band_centre_within_-10_to_8_eV_of_the_Fermi_level_eV": 0.68, "work_function_eV": 4.22, "atoms_ang": ["Re 0.000 0.000 2.000", "Re 2.752 1.589 4.226", "Re -0.001 0.002 6.479", "Re 2.747 1.592 8.686", "Re -0.007 0.006 10.928", "Re 2.748 1.593 13.151", "Re -0.007 0.007 15.371", "Re 2.790 1.570 17.590", "V 3.452 2.776 19.715", "V 4.123 3.977 21.771", "V 4.802 5.174 23.726"]}, "with the buried layer": {"top_atoms_ang": ["Re 2.750 1.590 13.163", "Re -0.040 0.023 15.349", "V 3.426 1.199 17.522", "Re 4.122 2.386 19.514"]}}, "notes_on_the_results": {"doubts": ["The program questioned the state or energy of the free atom in PBEsol (fractionally_occupied_shell) and the free atom in rev-vdW-DF2 (fractionally_occupied_shell)."]}, "run_times": ["r²SCAN+rVV10 relaxation of a bulk metal in the DFT code, 2 runs (1 to 2 atoms): 10 to 15 s each on 8 vCPUs (AMD EPYC).", "r²SCAN+rVV10 relaxation of a clean slab (8 atoms): 96 s on 16 vCPUs (AMD EPYC).", "r²SCAN+rVV10 relaxation of whole layers, with the search for lower states, in the DFT code, 6 runs (9 to 11 atoms): 227 to 790 s each on 8 vCPUs (AMD EPYC).", "r²SCAN+rVV10 relaxation of whole layers from a shifted start, with no symmetry, in the DFT code, 4 runs (9 to 11 atoms): 107 to 282 s each on 8 vCPUs (AMD EPYC).", "PBEsol relaxation of a bulk metal in the DFT code, 2 runs (1 to 2 atoms): 9 to 11 s each on 8 vCPUs (AMD EPYC).", "PBEsol relaxation of a clean slab (8 atoms): 9 s on 16 vCPUs (AMD EPYC).", "PBEsol relaxation of whole layers, with the search for lower states, in the DFT code, 4 runs (9 to 11 atoms): 169 to 471 s each on 8 vCPUs (AMD EPYC).", "PBEsol relaxation of whole layers from a shifted start, with no symmetry, in the DFT code, 4 runs (9 to 11 atoms): 63 to 126 s each on 8 vCPUs (AMD EPYC).", "rev-vdW-DF2 relaxation of a bulk metal in the DFT code, 2 runs (1 to 2 atoms): 11 s each on 8 vCPUs (AMD EPYC).", "rev-vdW-DF2 relaxation of a clean slab (8 atoms): 9 s on 16 vCPUs (AMD EPYC).", "rev-vdW-DF2 relaxation of whole layers, with the search for lower states, in the DFT code, 4 runs (9 to 11 atoms): 167 to 391 s each on 8 vCPUs (AMD EPYC).", "rev-vdW-DF2 relaxation of whole layers from a shifted start, with no symmetry, in the DFT code, 4 runs (9 to 11 atoms): 70 to 262 s each on 8 vCPUs (AMD EPYC).", "RPBE relaxation of a bulk metal in the DFT code, 2 runs (1 to 2 atoms): 8 to 10 s each on 8 vCPUs (AMD EPYC).", "RPBE relaxation of a clean slab (8 atoms): 6 s on 16 vCPUs (AMD EPYC).", "RPBE relaxation of whole layers, with the search for lower states, in the DFT code, 4 runs (9 to 11 atoms): 132 to 346 s each on 8 vCPUs (AMD EPYC).", "RPBE relaxation of whole layers from a shifted start, with no symmetry, in the DFT code, 4 runs (9 to 11 atoms): 58 to 292 s each on 8 vCPUs (AMD EPYC).", "r²SCAN+rVV10 single point of a clean slab, with the search for lower states, in the DFT code (8 atoms): 92 s on 16 vCPUs (AMD EPYC).", "r²SCAN+rVV10 states of a free atom in the DFT code (1 atoms): 68 s on 8 vCPUs (AMD EPYC).", "PBEsol single point of a clean slab, with the search for lower states, in the DFT code (8 atoms): 35 s on 16 vCPUs (AMD EPYC).", "PBEsol states of a free atom in the DFT code (1 atoms): 22 s on 8 vCPUs (AMD EPYC).", "rev-vdW-DF2 single point of a clean slab, with the search for lower states, in the DFT code (8 atoms): 41 s on 16 vCPUs (AMD EPYC).", "rev-vdW-DF2 states of a free atom in the DFT code (1 atoms): 48 s on 8 vCPUs (AMD EPYC).", "RPBE single point of a clean slab, with the search for lower states, in the DFT code (8 atoms): 48 s on 16 vCPUs (AMD EPYC).", "RPBE states of a free atom in the DFT code (1 atoms): 31 s on 8 vCPUs (AMD EPYC)."]}